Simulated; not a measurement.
{"formula": "TaNbP", "space_group": "Pnma", "property": "plasma frequency and Fermi velocity", "method": {"name": "r²SCAN", "program": "The DFT code and BoltzTraP2 26.3.1", "known_error": "In our tests on 28 metals, its plasma frequencies missed the measured ones by 13% in the median and were mostly too high, most of all in the magnets Fe and FeSn, at 1.7 and 2.6 times the measured."}, "notes": ["BoltzTraP2 interpolated the bands from 480 irreducible k-points. The sums over the Fermi surface are at 300 K, without spin–orbit coupling. The plasma frequency is Drude's, unscreened. All electrons are taken to have one mean free path λ, which isn't calculated. Correlations that make electrons heavier are left out."], "values": {"plasma_frequency_eV": 4.06, "rms_fermi_velocity_1e5_m_per_s": 4.43, "resistivity_times_mean_free_path_1e-16_ohm_m2": 14.5, "lowest_plasma_frequency_eV": 3.54, "highest_plasma_frequency_eV": 4.78, "resistivity_times_mean_free_path_along_best_axis_1e-16_ohm_m2": 11.3, "resistivity_times_mean_free_path_along_worst_axis_1e-16_ohm_m2": 18.6}, "structure": {"cell": {"a": 6.667, "b": 3.443, "c": 8.25}, "sites": [["Ta", "4c", 0.1505, 0.25, 0.0573], ["Nb", "4c", 0.0228, 0.25, 0.6712], ["P", "4c", 0.2695, 0.25, 0.349]], "relaxed_in": "r²SCAN", "starting_structure": "a guess, made by putting other elements into another crystal's structure, and relaxing or resizing it with learned potentials"}, "ground_state": {"method": "r²SCAN", "program": "dft", "energy_above_hull_meV_per_atom": 57, "magnetic_order": "none"}, "notes_on_the_results": {"notes": ["The plasma frequency is 4.78 eV along a, 3.74 along b and 3.54 along c, with a root mean square of 4.06. On their own k-mesh, these sums have 0.51 states per eV and atom at the Fermi level.", "The resistivity times λ is 11.3 × 10⁻¹⁶ Ω m² along a, 15.5 along b and 18.6 along c, with a harmonic mean of 14.5."]}, "run_times": {"this_property": ["r²SCAN single point with band energies, 5 runs (12 atoms, 240 k-points): from 9 s (bands at 75 k-points) to 19 s (bands at 480 k-points) on 16 vCPUs (AMD EPYC), summing to 71 s.", "BoltzTraP2, band interpolation and Boltzmann transport, 3 runs (12 atoms, 8 bands): from 4 s (75 irreducible k-points) to 7 s (480 irreducible k-points) on 4 vCPUs (AMD EPYC), summing to 16 s.", "Together these used 20 vCPU-minutes."]}}